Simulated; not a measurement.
{"material": "P6₃mc PbI₂(0001) [4H polytype] on P-6m2 InSe(0001)", "family": "junctions of semiconductors and insulators", "design": {"substrate": "InSe P-6m2", "film": "PbI2", "fit": 1}, "method": "One abrupt interface between two stoichiometric slabs in vacuum, at 0 K, with the film strained to the substrate. Indices are on the axes of each space group's standard setting. Each crystal was relaxed beforehand in r²SCAN+rVV10 in VASP. The learned potential PET-MAD ranked its faces and endings, and with D3 chose the arrangement, and but for magnetic metals and some other magnets set the film's thinning and inner displacements and each slab's far face, which DFT holds as they are. r²SCAN+rVV10 in our DFT code (PAW, 480 eV, dipole correction) relaxed up to 6 Å on each side of the interface, and the same atoms of each slab alone, for up to three pairs of endings. The values are those of the pair with the highest work of separation less the cost of its two cuts, which is the potential's less what the bare slabs gain in DFT. Band edges are those of the unstrained bulk crystals in HSE06, plus any spin–orbit shift, lined up by the atoms' potentials in each slab's middle, and followed to the interface along any field there. The spin–orbit shifts of PbI₂ are HSE06's own, on that build. They're how far the whole zone's edges move, against the mean potential, when the coupling is turned on. The spin–orbit shifts of InSe are from r²SCAN in VASP. For InSe, VASP's first run ended with a residual of over 0.02 in its density, so the shifts are a second's, which left the kinetic energy's density unmixed.", "check_against_measurements": {"summary": "The valence offsets were compared with published measurements on 103 pairs, whatever face was measured, and the conduction offsets on 40, many of them derived from measured gaps. They were 0.91 and 0.93 eV off (root mean square). Half of the valence offsets were within 0.38 eV, but 19 missed by over 1 eV, and the worst by 3.9 eV. Sorted afterwards, those with a face that is said to be made neutral by a partly filled plane, or with a warning of a field, did no better than predicting no change, and those with a gap of over 6 eV were about 1.2 eV off. The work and the dipole are unchecked. About a fifth of the library was added after this comparison: most of its magnets, ordered alloys and semimetals, every crystal of over 24 atoms, and those with Pr, Nd or a noble gas.", "properties": {"valence offset": {"bar": "missed, with a mean error in a change of 0.92 eV, against a bar of 0.35 and 1.76 for predicting no change", "least_change_taken_as_resolved": "0.95 eV"}, "conduction offset": {"bar": "missed, with a mean error in a change of 0.70 eV, against a bar of 0.35 and 1.42 for predicting no change", "least_change_taken_as_resolved": "0.95 eV"}}}, "warnings": ["Nothing tests how far the two crystals would react in time, or whether this interface could be grown. Other faces, endings or oxygen contents can give very different values."], "caution": "Some of these results are doubtful; see the notes after them.", "substrate": {"formula": "InSe", "space_group": "P-6m2", "lattice_lengths_A": [4.026, 4.026, 16.891], "face": "(0001)", "cells_in_the_ending": 1, "outer_planes_before_relaxing": "Se, In at 1.3 Å", "on_the_relaxed_bare_face": "each element's outermost atom lies at a depth of 0.0 Å for Se and 1.3 Å for In", "hse06_gap_eV": 1.11, "r2scan_rvv10_gap_without_spin_orbit_coupling_eV": 0.79, "spin_orbit_coupling_included": true, "bare_ionisation_energy_eV": 5.67, "bare_electron_affinity_eV": 4.56}, "film": {"formula": "PbI2", "space_group": "P6_3mc", "lattice_lengths_A": [4.57, 4.57, 14.122], "face": "(0001)", "cells_in_the_ending": 1, "outer_planes_before_relaxing": "I, Pb at 1.9 Å", "on_the_relaxed_bare_face": "each element's outermost atom lies at a depth of 0.0 Å for I and 1.8 Å for Pb", "note": "The lattice lengths are the unstrained crystal's, and the bare levels the strained film's.", "hse06_gap_eV": 2.05, "r2scan_rvv10_gap_without_spin_orbit_coupling_eV": 2.59, "spin_orbit_coupling_included": true, "bare_ionisation_energy_eV": 6.46, "bare_electron_affinity_eV": 4.41}, "fit": "3 cells of PbI₂(0001) on 4 of InSe(0001), with [01-10] along [11-20], in 56.1 Å² and 100 atoms; the film is strained by +1.7% and +1.7% in the plane and −1.9% along its normal", "values": {"valence_offset_eV": -0.86, "conduction_offset_eV": 0.09, "work_of_separation_J_per_m2": 0.17, "shortest_distance_across_A": 3.76, "interface_dipole_eV": -0.06, "alignment": "between types I and II, as the two conduction edges are nearly level"}, "standard_errors": {}, "definitions": {"valence_offset_eV": "The film's valence edge less the substrate's.", "conduction_offset_eV": "The film's conduction edge less the substrate's.", "work_of_separation_J_per_m2": "The energy to part the interface into two relaxed slabs, with the film still strained.", "shortest_distance_across_A": "The shortest distance between an atom of the substrate and one of the film.", "interface_dipole_eV": "How far joining raises the film's levels against the substrate's, from where a common vacuum level puts them."}, "search": ["the learned potential PET-MAD, with D3's dispersion, relaxed 32 placings, and has a work of separation of 0.17 J/m² for this one", "InSe ends, before relaxing and in one cell of its face, in Se, In at 1.3 Å", "PbI₂ ends, before relaxing and in one cell of its face, in I, Pb at 1.9 Å", "this PbI₂ is the 4H polytype, with four planes of anions to a repeat"], "other_endings": [], "bonding": "shortest distance across 3.76 Å (I–Se, the film's atom first); contacts within 1.17 times their covalent radii and 0.7 Å of both atoms' shortest: none", "structure": {"cell_A": [[8.052, 0.0, 0.0], [-4.026, 6.973, 0.0], [0.0, 0.0, 71.68]], "symbols": "Se In In Se Se In In Se Se In In Se Se In In Se Se In In Se Se In In Se Se In In Se Se In In Se Se In In Se Se In In Se Se In In Se Se In In Se Se In In Se Se In In Se Se In In Se Se In In Se I Pb I I Pb I I Pb I I Pb I I Pb I I Pb I I Pb I I Pb I I Pb I I Pb I I Pb I I Pb I", "substrate_atoms": 64, "positions_from_the_learned_potential_A": [[0.0, 0.01, 6.51], [0.0, 2.33, 7.78], [0.0, 2.32, 10.57], [0.0, 0.0, 11.84], [2.01, 1.16, 14.96], [0.0, 0.0, 16.23], [0.0, 0.0, 19.02], [2.01, 1.16, 20.29], [0.0, 0.0, 23.41], [0.0, 2.32, 24.68], [0.0, 2.32, 27.46], [0.0, 0.0, 28.73], [2.01, 1.16, 31.85], [4.02, 6.97, 33.13], [3.99, 6.95, 35.92], [1.99, 1.14, 37.17], [-2.01, 3.49, 6.51], [-2.01, 5.82, 7.78], [-2.01, 5.81, 10.57], [-2.01, 3.49, 11.84], [0.0, 4.65, 14.96], [-2.01, 3.49, 16.23], [-2.01, 3.49, 19.02], [0.0, 4.65, 20.29], [-2.01, 3.49, 23.41], [-2.01, 5.81, 24.68], [-2.01, 5.81, 27.46], [-2.01, 3.49, 28.73], [0.0, 4.65, 31.85], [6.04, 3.49, 33.13], [-2.01, 3.48, 35.92], [0.02, 4.66, 37.17], [4.03, 0.01, 6.51], [4.03, 2.33, 7.78], [4.03, 2.32, 10.57], [4.03, -0.0, 11.84], [6.04, 1.16, 14.96], [4.03, -0.0, 16.23], [4.03, -0.0, 19.02], [6.04, 1.16, 20.29], [4.03, -0.0, 23.41], [4.03, 2.32, 24.68], [4.03, 2.32, 27.46], [4.03, -0.0, 28.73], [6.04, 1.16, 31.85], [4.03, 0.0, 33.12], [4.03, 0.01, 35.91], [6.03, 1.17, 37.21], [2.02, 3.49, 6.51], [2.02, 5.82, 7.78], [2.01, 5.81, 10.57], [2.01, 3.49, 11.84], [4.03, 4.65, 14.96], [2.01, 3.49, 16.23], [2.01, 3.49, 19.02], [4.03, 4.65, 20.29], [2.01, 3.49, 23.41], [2.01, 5.81, 24.68], [2.01, 5.81, 27.46], [2.01, 3.49, 28.73], [4.03, 4.65, 31.85], [2.02, 3.49, 33.12], [2.02, 3.47, 35.91], [4.03, 4.63, 37.2], [-2.27, 6.26, 65.17], [0.42, 1.61, 63.33], [3.1, 1.61, 61.5], [0.41, 1.61, 58.23], [-2.27, 6.26, 56.4], [3.1, 1.61, 54.56], [-2.27, 6.26, 51.31], [0.41, 1.61, 49.47], [3.1, 1.61, 47.63], [0.45, 1.63, 44.37], [-2.28, 6.28, 42.52], [3.16, 1.64, 40.71], [5.78, 1.61, 65.17], [4.44, 3.94, 63.33], [-0.93, 3.93, 61.5], [4.44, 3.94, 58.23], [5.78, 1.61, 56.4], [-0.93, 3.94, 54.56], [5.78, 1.61, 51.31], [4.44, 3.94, 49.47], [-0.93, 3.94, 47.63], [4.42, 3.98, 44.35], [5.78, 1.62, 42.57], [-0.98, 3.9, 40.72], [1.76, 3.93, 65.17], [0.42, 6.26, 63.33], [3.1, 6.26, 61.5], [0.41, 6.26, 58.23], [1.76, 3.94, 56.4], [3.1, 6.26, 54.56], [1.76, 3.94, 51.31], [0.41, 6.26, 49.47], [3.1, 6.26, 47.63], [0.39, 6.23, 44.37], [1.75, 3.96, 42.52], [3.08, 6.3, 40.68]], "relaxed_positions_A": [[0.0, 0.01, 6.51], [0.0, 2.33, 7.78], [0.0, 2.32, 10.57], [0.0, 0.0, 11.84], [2.01, 1.16, 14.96], [0.0, 0.0, 16.23], [0.0, 0.0, 19.02], [2.01, 1.16, 20.29], [0.0, 0.0, 23.41], [0.0, 2.32, 24.68], [0.0, 2.32, 27.46], [0.0, 0.0, 28.73], [2.01, 1.16, 31.85], [4.02, 6.97, 33.13], [3.99, 6.95, 35.92], [1.99, 1.14, 37.17], [-2.01, 3.49, 6.51], [-2.01, 5.82, 7.78], [-2.01, 5.81, 10.57], [-2.01, 3.49, 11.84], [0.0, 4.65, 14.96], [-2.01, 3.49, 16.23], [-2.01, 3.49, 19.02], [0.0, 4.65, 20.29], [-2.01, 3.49, 23.41], [-2.01, 5.81, 24.68], [-2.01, 5.81, 27.46], [-2.01, 3.49, 28.73], [0.0, 4.65, 31.85], [6.04, 3.49, 33.13], [-2.01, 3.48, 35.92], [0.02, 4.66, 37.17], [4.03, 0.01, 6.51], [4.03, 2.33, 7.78], [4.03, 2.32, 10.57], [4.03, 0.0, 11.84], [6.04, 1.16, 14.96], [4.03, 0.0, 16.23], [4.03, 0.0, 19.02], [6.04, 1.16, 20.29], [4.03, 0.0, 23.41], [4.03, 2.32, 24.68], [4.03, 2.32, 27.46], [4.03, 0.0, 28.73], [6.04, 1.16, 31.85], [4.03, 0.0, 33.12], [4.03, 0.01, 35.91], [6.03, 1.17, 37.21], [2.02, 3.49, 6.51], [2.02, 5.82, 7.78], [2.01, 5.81, 10.57], [2.01, 3.49, 11.84], [4.03, 4.65, 14.96], [2.01, 3.49, 16.23], [2.01, 3.49, 19.02], [4.03, 4.65, 20.29], [2.01, 3.49, 23.41], [2.01, 5.81, 24.68], [2.01, 5.81, 27.46], [2.01, 3.49, 28.73], [4.03, 4.65, 31.85], [2.02, 3.49, 33.12], [2.02, 3.47, 35.91], [4.03, 4.63, 37.2], [-2.27, 6.26, 65.17], [0.42, 1.61, 63.33], [3.1, 1.61, 61.5], [0.41, 1.61, 58.23], [-2.27, 6.26, 56.4], [3.1, 1.61, 54.56], [-2.27, 6.26, 51.31], [0.41, 1.61, 49.47], [3.1, 1.61, 47.63], [0.45, 1.63, 44.37], [-2.28, 6.28, 42.52], [3.16, 1.64, 40.71], [5.78, 1.61, 65.17], [4.44, 3.94, 63.33], [-0.93, 3.93, 61.5], [4.44, 3.94, 58.23], [5.78, 1.61, 56.4], [-0.93, 3.94, 54.56], [5.78, 1.61, 51.31], [4.44, 3.94, 49.47], [-0.93, 3.94, 47.63], [4.42, 3.98, 44.35], [5.78, 1.62, 42.57], [-0.98, 3.9, 40.72], [1.76, 3.93, 65.17], [0.42, 6.26, 63.33], [3.1, 6.26, 61.5], [0.41, 6.26, 58.23], [1.76, 3.94, 56.4], [3.1, 6.26, 54.56], [1.76, 3.94, 51.31], [0.41, 6.26, 49.47], [3.1, 6.26, 47.63], [0.39, 6.23, 44.37], [1.75, 3.96, 42.52], [3.08, 6.3, 40.68]], "largest_force_eV_per_A": 0.064}, "notes_on_the_results": {"warnings": ["The comparison with measurements had no search of the whole zone, and took every spin–orbit shift from r²SCAN, so it doesn't test how the edges of PbI₂ are found here."]}, "run_times": ["structure search with the learned potential PET-MAD and D3 (100 atoms): 99 s on 16 vCPUs (AMD EPYC).", "r²SCAN+rVV10 potentials and edges of a bulk crystal in our DFT code, 2 runs (6 to 8 atoms): 5 to 7 s each on 16 vCPUs (AMD EPYC).", "HSE06 band edges of a bulk crystal in our DFT code, 2 runs (6 to 8 atoms): 10 to 16 s each on 16 vCPUs (AMD EPYC).", "r²SCAN+rVV10 relaxation of a slab in our DFT code, 3 runs (36 to 100 atoms): 24 to 82 s each on 16 vCPUs (AMD EPYC, Intel Xeon).", "r²SCAN+rVV10 single point of a slab in our DFT code, 3 runs (36 to 100 atoms): 55 to 246 s each on 16 vCPUs (AMD EPYC).", "HSE06 band edges of InSe, at listed points and over the zone, in our DFT code (8 atoms): 28 s on 16 vCPUs (Intel Xeon).", "HSE06 band edges of PbI₂, at listed points and over the zone, in our DFT code (6 atoms): 19 s on 16 vCPUs (Intel Xeon).", "HSE06 band edges of PbI₂ over the zone, without and with spin–orbit coupling, each started from r²SCAN, in our DFT code (6 atoms): 486 s on 16 vCPUs (Intel Xeon)."]}